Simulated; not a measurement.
{"material": "Fm-3m TiC(100) on P-4m2 HgCdTe₂(001) [zincblende (100)]", "family": "metals on semiconductors and insulators", "design": {"substrate": "HgCdTe2", "film": "TiC", "fit": 1}, "method": "One abrupt interface between two stoichiometric slabs in vacuum, at 0 K, with the film strained to the substrate. Indices are on the axes of each space group's standard setting. Each crystal was relaxed beforehand in r²SCAN+rVV10 in VASP. The learned potential PET-MAD ranked its faces and endings, and with D3 chose the arrangement, and but for magnetic metals and some other magnets set the film's thinning and inner displacements and each slab's far face, which DFT holds as they are. r²SCAN+rVV10 in our DFT code (PAW, 480 eV, dipole correction) relaxed up to 6 Å on each side of the interface, and the same atoms of each slab alone, for up to three pairs of endings. The values are those of the pair with the highest work of separation less the cost of its two cuts, which is the potential's less what the bare slabs gain in DFT. Band edges are those of the unstrained bulk crystals in HSE06, plus any spin–orbit shift from r²SCAN in VASP, lined up by the atoms' potentials in each slab's middle, and followed to the interface along any field there.", "check_against_measurements": {"summary": "The barriers were compared with published measurements on 249 pairs, whatever face was measured and with a pair's two barriers related by its measured gap, and were 0.45 eV off for electrons and 0.53 for holes (root mean square), with the largest misses on wide gaps. Their differences between two substrates under one metal beat predicting none, though for electrons only narrowly without the gaps of over 5 eV, but those between two metals on one substrate didn't: they were 0.44 eV off against 0.38, though 70% of those measured at 0.2 eV or more had the right sign. The works were compared with those of 62 pairs, mostly from liquid drops on ceramics or glass and then raised by 28% (the median by which the solid metals' calculated surface energies exceed their liquids' measured surface tensions), and were 0.76 J/m² too high on average, most of all on nitrides, SiC and diamond, and their differences were worse than predicting none (1.04 against 0.54 J/m²). The dipole is unchecked. Where two metals' barriers were calculated to differ by 0.65 eV or more, the measured difference was typically a third of that, so a ranking of metals is the calculation's, and may not hold in real contacts. The 25 electron barriers that were calculated at 0.6 eV or less, with 1.5 eV or more for holes, were 0.5 eV too low on average. About a fifth of the library was added after this comparison: most of its magnets, ordered alloys and semimetals, every crystal of over 24 atoms, and those with Pr, Nd or a noble gas. Eleven electron barriers with those metals, seven of them Cr's, were then 0.77 eV off, or 0.43 without Cr on BN, which was 2.2 eV too low. Three more were stopped unfinished.", "properties": {"electron barrier": {"bar": "missed, with an error in a change of substrate of 0.63 eV, against a bar of 0.40 and 1.31 for predicting no change", "least_change_taken_as_resolved": "0.65 eV"}, "hole barrier": {"bar": "missed, with an error in a change of substrate of 0.80 eV, against a bar of 0.40 and 1.71 for predicting no change", "least_change_taken_as_resolved": "0.8 eV"}}, "failed": {"a barrier's change between two metals on one substrate": "an error of 0.44 eV, against a bar of 0.40 and 0.38 for predicting no change", "work of separation": "an error in a change of 1.04 J/m², against a bar of 0.45 and 0.54 for predicting no change"}}, "warnings": ["Spin–orbit coupling may close or invert HgCdTe₂'s gap, which these edges don't allow for, so they may be out by a few tenths of an eV.", "Under this face, HgCdTe₂'s ordered cell has planes with unlike shares of Hg and Cd, where a random alloy's are alike. So its bare levels and the values belong to this ordering and ending, and needn't be the alloy's.", "HgCdTe₂ is a small ordered cell, which stands for a crystal whose mixed atoms are usually disordered. Its gap and band edges may differ from a random one's by a few tenths of an eV.", "Nothing tests how far the two crystals would react in time, or whether this interface could be grown. Other faces, endings or oxygen contents can give very different values."], "caution": "Some of these results are doubtful; see the notes after them.", "substrate": {"formula": "HgCdTe2", "space_group": "P-4m2", "lattice_lengths_A": [4.609, 4.609, 6.555], "face": "(001)", "cells_in_the_ending": 2, "outer_planes_before_relaxing": "Hg, Te₂ at 1.6 Å", "on_the_relaxed_bare_face": "each element's outermost atom lies at a depth of 0.0 Å for Hg, 0.1 Å for Te and 1.8 Å for Cd", "hse06_gap_eV": 0.43, "r2scan_rvv10_gap_without_spin_orbit_coupling_eV": 0.29, "spin_orbit_coupling_included": true, "bare_ionisation_energy_eV": 5.04, "bare_electron_affinity_eV": 4.6}, "film": {"formula": "TiC", "space_group": "Fm-3m", "lattice_lengths_A": [4.326, 4.326, 4.326], "face": "(100)", "cells_in_the_ending": 1, "outer_planes_before_relaxing": "TiC, TiC at 2.2 Å", "on_the_relaxed_bare_face": "each element's outermost atom lies at a depth of 0.0 Å for C and 0.1 Å for Ti", "note": "The lattice lengths are the unstrained crystal's, and the bare levels the strained film's.", "bare_work_function_eV": 4.57}, "fit": "9 cells of TiC(100) on 4 of HgCdTe₂(001), with [01-1] along [010], in 85.0 Å² and 172 atoms; the film is strained by +0.4% and +0.4% in the plane and +0.0% along its normal", "values": {"electron_barrier_eV": 0.15, "hole_barrier_eV": 0.28, "work_of_separation_J_per_m2": 0.44, "shortest_distance_across_A": 2.43, "interface_dipole_eV": -0.18}, "standard_errors": {"electron_barrier_eV": 0.2, "hole_barrier_eV": 0.2, "interface_dipole_eV": 0.2}, "definitions": {"electron_barrier_eV": "The substrate's conduction edge less the Fermi level.", "hole_barrier_eV": "The Fermi level less the substrate's valence edge.", "work_of_separation_J_per_m2": "The energy to part the interface into two relaxed slabs, with the film still strained.", "shortest_distance_across_A": "The shortest distance between an atom of the substrate and one of the film.", "interface_dipole_eV": "How far joining raises the film's levels against the substrate's, from where a common vacuum level puts them.", "standard_errors": "Rough allowances for tied endings, a field in a slab, charge in r²SCAN's bands or a semimetal's gap on the k-mesh. They aren't statistical, and leave out the method's own error."}, "search": ["the learned potential PET-MAD, with D3's dispersion, relaxed 32 placings, and has a work of separation of 0.47 J/m² for this one", "HgCdTe₂(001) is made neutral by a partly filled outer plane, and ends, before relaxing and in 2 cells of its face, in Hg, Te₂ at 1.6 Å", "TiC ends, before relaxing and in one cell of its face, in TiC, TiC at 2.2 Å", "HgCdTe₂'s indices are on its ordered cell's axes, and its (001) is the (100) face of its parent zincblende"], "other_endings": [], "bonding": "shortest distance across 2.43 Å (C–Hg, the film's atom first); contacts within 1.17 times their covalent radii and 0.7 Å of both atoms' shortest: C–Hg 1.2 per nm² at 2.43 Å, Ti–Hg 3.5 per nm² at 3.05–3.24 Å, Ti–Te 2.4 per nm² at 3.30–3.31 Å", "structure": {"cell_A": [[0.0, 9.218, 0.0], [-9.218, 0.0, 0.0], [0.0, 0.0, 50.4]], "symbols": "Hg Te Te Cd Cd Te Te Hg Hg Te Te Cd Cd Te Te Hg Hg Te Te Cd Cd Te Te Hg Hg Te Te Cd Cd Te Te Hg Hg Te Te Cd Cd Te Te Hg Hg Te Te Cd Cd Te Te Hg Hg Te Te Cd Cd Te Te Hg Hg Te Te Cd Cd Te Te Hg Ti C Ti C Ti C Ti C Ti C Ti C Ti C Ti C Ti C Ti C Ti C Ti C Ti C Ti C Ti C Ti C Ti C Ti C Ti C Ti C Ti C Ti C Ti C Ti C Ti C Ti C Ti C Ti C Ti C Ti C Ti C Ti C Ti C Ti C Ti C Ti C Ti C Ti C Ti C Ti C Ti C Ti C Ti C Ti C Ti C Ti C Ti C Ti C Ti C Ti C Ti C Ti C Ti C Ti C", "substrate_atoms": 64, "positions_from_the_learned_potential_A": [[-9.22, 0.0, 6.65], [-9.22, 6.58, 6.76], [-0.0, 2.63, 6.77], [-6.91, 2.3, 8.46], [-6.92, 6.9, 8.46], [-6.9, 4.6, 10.1], [-2.32, 4.6, 10.09], [0.0, 0.0, 11.74], [0.0, 4.61, 11.74], [-0.0, 6.91, 13.39], [0.0, 2.3, 13.39], [-6.91, 2.3, 15.02], [-6.91, 6.91, 15.02], [-6.91, 4.61, 16.65], [-2.3, 4.61, 16.65], [0.0, 0.0, 18.3], [0.0, 4.61, 18.3], [-0.0, 6.91, 19.94], [0.0, 2.3, 19.94], [-6.91, 2.3, 21.57], [-6.91, 6.91, 21.57], [-6.91, 4.61, 23.21], [-2.3, 4.61, 23.21], [0.0, 0.0, 24.85], [0.0, 4.61, 24.85], [-0.01, 6.88, 26.58], [-0.0, 2.33, 26.5], [-6.85, 2.27, 28.04], [-6.88, 6.95, 28.21], [-6.55, 4.5, 29.83], [-2.66, 4.5, 29.84], [-9.21, 4.46, 30.0], [-4.61, 4.61, 6.65], [-4.61, 1.98, 6.76], [-4.61, 7.24, 6.77], [-2.3, 6.91, 8.46], [-2.31, 2.3, 8.46], [-2.29, 9.21, 10.1], [-6.93, 9.21, 10.09], [-4.61, 4.61, 11.74], [-4.61, 0.0, 11.74], [-4.61, 2.3, 13.39], [-4.61, 6.91, 13.39], [-2.3, 6.91, 15.02], [-2.3, 2.3, 15.02], [-2.3, 0.0, 16.65], [-6.91, 0.0, 16.65], [-4.61, 4.61, 18.3], [-4.61, 0.0, 18.3], [-4.61, 2.3, 19.94], [-4.61, 6.91, 19.94], [-2.3, 6.91, 21.57], [-2.3, 2.3, 21.57], [-2.3, 0.0, 23.21], [-6.91, 0.0, 23.21], [-4.61, 4.61, 24.85], [-4.61, 0.0, 24.85], [-4.61, 2.3, 26.42], [-4.61, 6.91, 26.53], [-2.35, 6.94, 28.22], [-2.37, 2.26, 28.05], [-2.05, 0.1, 29.77], [-7.18, 0.1, 29.77], [-4.61, 9.01, 30.64], [-4.6, 8.51, 43.65], [-6.14, 6.97, 43.75], [-6.14, 6.97, 41.57], [-4.6, 8.5, 41.58], [-4.6, 8.51, 39.42], [-6.14, 6.97, 39.43], [-6.14, 6.97, 37.27], [-4.6, 8.51, 37.26], [-4.6, 8.52, 35.11], [-6.13, 6.97, 35.11], [-6.16, 6.96, 33.06], [-4.6, 8.49, 32.92], [-4.6, 2.36, 43.65], [-6.14, 0.82, 43.75], [-6.14, 0.83, 41.57], [-4.6, 2.36, 41.58], [-4.6, 2.36, 39.42], [-6.14, 0.82, 39.43], [-6.14, 0.83, 37.27], [-4.6, 2.36, 37.26], [-4.6, 2.37, 35.1], [-6.14, 0.83, 35.09], [-6.18, 0.84, 33.01], [-4.6, 2.36, 32.91], [-4.6, 5.43, 43.65], [-6.14, 3.9, 43.75], [-6.14, 3.9, 41.57], [-4.6, 5.43, 41.58], [-4.6, 5.43, 39.42], [-6.14, 3.9, 39.43], [-6.13, 3.9, 37.27], [-4.6, 5.43, 37.27], [-4.61, 5.42, 35.11], [-6.14, 3.89, 35.09], [-6.14, 3.91, 32.97], [-4.6, 5.44, 32.96], [-1.53, 8.51, 43.65], [-3.07, 6.97, 43.75], [-3.07, 6.97, 41.57], [-1.53, 8.5, 41.58], [-1.53, 8.51, 39.42], [-3.07, 6.97, 39.43], [-3.07, 6.97, 37.27], [-1.53, 8.51, 37.27], [-1.53, 8.51, 35.14], [-3.08, 6.97, 35.11], [-3.05, 6.96, 33.06], [-1.52, 8.49, 33.01], [-1.53, 2.36, 43.65], [-3.07, 0.82, 43.75], [-3.07, 0.83, 41.57], [-1.53, 2.36, 41.58], [-1.53, 2.36, 39.42], [-3.07, 0.82, 39.43], [-3.07, 0.83, 37.27], [-1.53, 2.36, 37.27], [-1.54, 2.36, 35.12], [-3.07, 0.83, 35.09], [-3.03, 0.84, 33.01], [-1.52, 2.36, 32.96], [-1.53, 5.43, 43.65], [-3.07, 3.9, 43.75], [-3.07, 3.9, 41.57], [-1.53, 5.43, 41.58], [-1.53, 5.43, 39.42], [-3.07, 3.9, 39.43], [-3.07, 3.9, 37.27], [-1.53, 5.43, 37.27], [-1.54, 5.43, 35.14], [-3.07, 3.89, 35.09], [-3.06, 3.91, 32.97], [-1.52, 5.45, 32.99], [-7.68, 8.51, 43.65], [-9.21, 6.97, 43.75], [-9.21, 6.97, 41.57], [-7.68, 8.5, 41.58], [-7.68, 8.51, 39.42], [-9.21, 6.97, 39.43], [-9.21, 6.97, 37.28], [-7.67, 8.51, 37.27], [-7.68, 8.51, 35.14], [-9.21, 6.97, 35.15], [-9.21, 6.97, 33.1], [-7.69, 8.49, 33.01], [-7.68, 2.36, 43.65], [-9.21, 0.82, 43.75], [-9.21, 0.83, 41.57], [-7.68, 2.36, 41.58], [-7.68, 2.36, 39.42], [-9.21, 0.82, 39.43], [-9.21, 0.83, 37.27], [-7.67, 2.36, 37.27], [-7.67, 2.36, 35.12], [-9.21, 0.83, 35.11], [-9.21, 0.81, 33.03], [-7.69, 2.36, 32.96], [-7.68, 5.43, 43.65], [-9.21, 3.9, 43.75], [-9.21, 3.9, 41.57], [-7.68, 5.43, 41.58], [-7.68, 5.43, 39.42], [-9.21, 3.9, 39.43], [-9.21, 3.9, 37.28], [-7.67, 5.43, 37.27], [-7.67, 5.43, 35.14], [-9.21, 3.89, 35.12], [-9.21, 3.9, 33.09], [-7.69, 5.45, 32.99]], "relaxed_positions_A": [[-9.22, 0.0, 6.65], [-9.22, 6.58, 6.76], [-0.0, 2.63, 6.77], [-6.91, 2.3, 8.46], [-6.92, 6.9, 8.46], [-6.9, 4.6, 10.1], [-2.32, 4.6, 10.09], [0.0, 0.0, 11.74], [0.0, 4.61, 11.74], [0.0, 6.91, 13.39], [0.0, 2.3, 13.39], [-6.91, 2.3, 15.02], [-6.91, 6.91, 15.02], [-6.91, 4.61, 16.65], [-2.3, 4.61, 16.65], [0.0, 0.0, 18.3], [0.0, 4.61, 18.3], [0.0, 6.91, 19.94], [0.0, 2.3, 19.94], [-6.91, 2.3, 21.57], [-6.91, 6.91, 21.57], [-6.91, 4.61, 23.21], [-2.3, 4.61, 23.21], [0.0, 0.0, 24.85], [0.0, 4.61, 24.85], [-0.0, 6.89, 26.55], [-0.0, 2.33, 26.48], [-6.86, 2.25, 28.04], [-6.87, 6.94, 28.17], [-6.54, 4.51, 29.78], [-2.68, 4.51, 29.78], [-9.22, 4.53, 29.9], [-4.61, 4.61, 6.65], [-4.61, 1.98, 6.76], [-4.61, 7.24, 6.77], [-2.3, 6.91, 8.46], [-2.31, 2.3, 8.46], [-2.29, 9.21, 10.1], [-6.93, 9.21, 10.09], [-4.61, 4.61, 11.74], [-4.61, 0.0, 11.74], [-4.61, 2.3, 13.39], [-4.61, 6.91, 13.39], [-2.3, 6.91, 15.02], [-2.3, 2.3, 15.02], [-2.3, 0.0, 16.65], [-6.91, 0.0, 16.65], [-4.61, 4.61, 18.3], [-4.61, 0.0, 18.3], [-4.61, 2.3, 19.94], [-4.61, 6.91, 19.94], [-2.3, 6.91, 21.57], [-2.3, 2.3, 21.57], [-2.3, 0.0, 23.21], [-6.91, 0.0, 23.21], [-4.61, 4.61, 24.85], [-4.61, 0.0, 24.85], [-4.61, 2.29, 26.4], [-4.61, 6.92, 26.48], [-2.35, 6.94, 28.18], [-2.36, 2.25, 28.04], [-2.02, 0.06, 29.75], [-7.2, 0.06, 29.75], [-4.61, 9.12, 30.6], [-4.61, 8.51, 43.68], [-6.14, 6.97, 43.78], [-6.14, 6.97, 41.6], [-4.61, 8.51, 41.61], [-4.6, 8.51, 39.45], [-6.14, 6.97, 39.46], [-6.14, 6.97, 37.3], [-4.6, 8.51, 37.29], [-4.6, 8.52, 35.15], [-6.14, 6.97, 35.14], [-6.16, 6.96, 33.07], [-4.6, 8.49, 32.94], [-4.61, 2.36, 43.68], [-6.14, 0.82, 43.78], [-6.14, 0.83, 41.6], [-4.61, 2.36, 41.61], [-4.6, 2.36, 39.45], [-6.14, 0.82, 39.46], [-6.14, 0.83, 37.3], [-4.6, 2.36, 37.29], [-4.6, 2.37, 35.13], [-6.14, 0.83, 35.13], [-6.17, 0.83, 33.04], [-4.6, 2.36, 32.93], [-4.61, 5.43, 43.68], [-6.14, 3.9, 43.78], [-6.14, 3.9, 41.6], [-4.61, 5.43, 41.61], [-4.6, 5.44, 39.45], [-6.14, 3.9, 39.46], [-6.14, 3.9, 37.3], [-4.6, 5.43, 37.29], [-4.6, 5.42, 35.14], [-6.14, 3.9, 35.12], [-6.15, 3.91, 33.0], [-4.6, 5.44, 32.98], [-1.53, 8.51, 43.68], [-3.07, 6.97, 43.78], [-3.07, 6.97, 41.6], [-1.53, 8.51, 41.61], [-1.53, 8.51, 39.45], [-3.07, 6.97, 39.46], [-3.07, 6.97, 37.3], [-1.53, 8.51, 37.3], [-1.53, 8.51, 35.16], [-3.07, 6.97, 35.14], [-3.05, 6.96, 33.07], [-1.52, 8.49, 33.02], [-1.53, 2.36, 43.68], [-3.07, 0.82, 43.78], [-3.07, 0.83, 41.6], [-1.53, 2.36, 41.61], [-1.53, 2.36, 39.45], [-3.07, 0.82, 39.46], [-3.07, 0.83, 37.3], [-1.53, 2.36, 37.29], [-1.54, 2.36, 35.15], [-3.07, 0.83, 35.13], [-3.04, 0.83, 33.04], [-1.52, 2.36, 32.97], [-1.53, 5.43, 43.68], [-3.07, 3.9, 43.78], [-3.07, 3.9, 41.6], [-1.53, 5.43, 41.61], [-1.53, 5.44, 39.45], [-3.07, 3.9, 39.46], [-3.07, 3.9, 37.3], [-1.53, 5.43, 37.3], [-1.54, 5.43, 35.16], [-3.07, 3.9, 35.12], [-3.06, 3.91, 33.0], [-1.52, 5.44, 33.0], [-7.68, 8.51, 43.68], [-9.21, 6.97, 43.78], [-9.21, 6.97, 41.6], [-7.68, 8.51, 41.61], [-7.68, 8.51, 39.45], [-9.21, 6.97, 39.46], [-9.21, 6.97, 37.3], [-7.67, 8.51, 37.3], [-7.68, 8.51, 35.16], [-9.21, 6.97, 35.16], [-9.21, 6.97, 33.1], [-7.69, 8.49, 33.02], [-7.68, 2.36, 43.68], [-9.21, 0.82, 43.78], [-9.21, 0.83, 41.6], [-7.68, 2.36, 41.61], [-7.68, 2.36, 39.45], [-9.21, 0.82, 39.46], [-9.21, 0.83, 37.3], [-7.68, 2.36, 37.29], [-7.67, 2.36, 35.15], [-9.21, 0.83, 35.14], [-9.21, 0.82, 33.06], [-7.69, 2.36, 32.97], [-7.68, 5.43, 43.68], [-9.21, 3.9, 43.78], [-9.21, 3.9, 41.6], [-7.68, 5.43, 41.61], [-7.68, 5.44, 39.45], [-9.21, 3.9, 39.46], [-9.21, 3.9, 37.31], [-7.67, 5.43, 37.3], [-7.67, 5.43, 35.16], [-9.21, 3.9, 35.14], [-9.21, 3.9, 33.09], [-7.69, 5.44, 33.0]], "largest_force_eV_per_A": 0.015}, "notes_on_the_results": {"known_limit": "Against measurements of liquid metals on crystals with a gap, this method's works of separation did worse than predicting no change. They are those of ideal, clean faces, and can be many times the measured ones, above all on diamond, SiC and nitrides. ", "warnings": ["HgCdTe₂'s bare levels, and so the dipole, are those of its partly filled plane, and may be far from a real surface's. So may the line-up, where the crystals hardly bond.", "The Fermi level has reached r²SCAN's own conduction band, whose carriers hold it back, so the barriers are less sure. The edges are read just behind the relaxed atoms.", "The joined cell has rearranged, moving an atom of Hg in HgCdTe₂ by 1.5 Å, and another search could end elsewhere.", "Alone, the slab of HgCdTe₂ has rearranged, moving an atom of Hg by 1.5 Å, much as in the joined cell. Its bare levels are that slab's, and the work is measured against it."]}, "run_times": ["structure search with the learned potential PET-MAD and D3 (172 atoms): 285 s on 16 vCPUs (Intel Xeon).", "r²SCAN+rVV10 potentials and edges of a bulk crystal in our DFT code (4 atoms): 4 s on 16 vCPUs (AMD EPYC).", "HSE06 band edges of a bulk crystal in our DFT code (4 atoms): 8 s on 16 vCPUs (AMD EPYC).", "r²SCAN+rVV10 relaxation of a slab in our DFT code, 3 runs (64 to 172 atoms): 37 to 632 s each on 16 vCPUs (Intel Xeon).", "r²SCAN+rVV10 single point of a slab in our DFT code (172 atoms): 355 s on 60 vCPUs (Intel Xeon).", "r²SCAN+rVV10 single point of a slab in our DFT code, 2 runs (64 to 108 atoms): 51 to 301 s each on 16 vCPUs (Intel Xeon)."]}